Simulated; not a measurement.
{"film": "amorphous InGaZnO₄ (cooled at 3 K/ps)", "defect": "one H in an oxygen vacancy", "series": "Single H atoms in oxygen vacancies in amorphous InGaZnO₄ (cooled at 3 K/ps), from site to site", "method": "Plane-wave PAW DFT in our DFT code, at the one k-point (¼, ¼, ¼) and at the film's own fixed lattice. r²SCAN found the structures, with the middle of a smooth cutoff at 330 eV in the searches and then at 540 eV. HSE06, DD-PBE0 and HISS are single points at those structures, at 510 eV. DD-PBE0 has 1/ε∞ = 0.275 of exact exchange, by the film's calculated ε∞, and HISS is a double range-separated hybrid. An even number of electrons was relaxed without spin, and then tested for a lower magnetic state in r²SCAN, but in the hybrids only at saddles with a narrow gap. \"HSE06, relaxed\" is no single point, but has each structure converged again in HSE06. At each charge DFT relaxed starting structures about the site, and for a full shell that stayed there a learned potential proposed more. The lowest form at the site was taken, which needn't be the lowest in the cell. Where hops were searched, it then settled, step by step, into any lower minimum that it reaches with its electrons kept, either over less than 0.2 eV or, if that minimum is no hop away, by a way no higher than its lowest hop. Values are for the settled form unless they say otherwise. Only forms with the H on metal were searched, and a hydroxyl beside trapped electrons may lie lower. Further electrons count as the defect's if a metal within 4.2 Å of the H has a good share of them, so their trap may be a new bond beside it. Some starts at −1 moved metals or an O by 1 to 3 Å to make room for one, and how fast such a form arises is unknown. The learned potential followed up only the first round of those starts, and only where that gave a new or lower form. A hop moves an O or H by over 1.5 Å to another site, or changes what an H is bonded to. It keeps any trapped electrons at every minimum and saddle on its way, and in r²SCAN has a barrier back of at least 0.15 eV. Its barrier is r²SCAN's highest saddle over the start, with no zero-point energy or correction for images. Where it has several, those within 0.1 eV of that one were tested too, and some lower ones, as where its prefactor is large. Its rate adds the waiting time over any of them that lengthens the wait by a quarter or more in some method. An untested one may still be the slowest. A rate is along that one way, and counts no time in any minimum but the start. A hop's end may fall further. A single hop may be undone, so these aren't the activation energies of diffusion. Climbing-image nudged elastic bands (NEBs) ran towards the likeliest neighbouring minima. A saddle was sought at each hump, and any that converged was relaxed down both sides, until saddles, or NEBs with no hump, joined the two ends, or a few rounds had run. The lowest hops found are given, with each sort of end in turn. Rates are from harmonic transition-state theory with quantum modes and no thermal expansion, times Skodje and Truhlar's tunnelling factor for a parabolic barrier. A prefactor is one saddle's rate divided by exp(−barrier/kT), so it includes the zero-point energy, which the barrier leaves out. Every method's rate has r²SCAN's prefactor, in which any other mode within 15 cm⁻¹ of zero counts as 15. The modes are the whole cell's, at the lower cutoff. Structures and charges are r²SCAN's. In, Ga and Zn count as bonded to O within 2.65, 2.35 and 2.5 Å, and to H within 2.45, 2.2 and 2.25. A bond to O is broken or made if it passes that by 0.15 Å on both sides. Coordinates are in Å from the O, the vacant site, the H or the middle of two H.", "film's_making": "The film is modelled by 8 cubic, periodic and stoichiometric cells of 168 atoms, with no surface and no hydrogen of their own. A learned potential cooled each from a melt, at 3 K/ps from 1,900 to 700 K, at no pressure. r²SCAN relaxed the cells to zero pressure, though a cube keeps a shear stress of about 1 GPa, and aged them: it put a vacancy (neutral, and +2) or a proton at each O, or a hydride beside each metal atom, relaxed, undid that and relaxed again, and kept any form that was over 0.04 eV lower with no O–O or metal–metal bond. A wider search can still find lower ones. A sputtered or ALD film isn't made so, and its structure may differ.", "known_errors": "At 34 sites r²SCAN's search was repeated with twice the effort and another seed. Of their 50 lowest barriers, 37 stayed within 0.05 eV. The rest moved by a median of 24%, and three several-fold, mostly as the defect began in another form. At the full cutoff and with opposite finite differences, 12 hops' r²SCAN prefactors moved by 0.08 of a decade (root mean square; 20%), but the harmonic approximation itself wasn't tested. Converged again in cells eight times as large, in r²SCAN at the lower cutoff, 61 barriers moved by 0.10 eV (root mean square; 12% of their mean), and most where the defect rearranges the film widely. Nine more had saddles whose filled level lay over r²SCAN's conduction edge or within 0.3 eV of it, and at least four of those ionised. Even with their electrons kept at the defect, the nine fell by 25% on average (17% in HSE06 at those structures), and two by over 75%. At the same structures, 31 r²SCAN barriers differed in VASP by 0.05 eV (root mean square; 6%). Against the RPA at the same structures, 36 barriers of defects with H were on average 12% lower in r²SCAN, and 7 to 8% in HSE06 and DD-PBE0, while HISS's scattered by 12%. For 24 of bare vacancies, the root mean square difference was 5% in HSE06 and DD-PBE0, 10% in r²SCAN and 14% in HISS.", "lab_check": "We found no measured barrier or rate that is known to be this defect's, so these values are unchecked. Models of films' anneals and transistors' drift that were built on like calculations have missed their tests against measurements.", "cell": {"atoms": "In24 Ga24 Zn24 O96", "side_Å": 12.85, "film's_density_g/cm³": 5.88}, "site": "cell 3, site 85 (Ga2Zn2), an O that was chosen at random, apart from its cell's others", "charges": [{"charge": "+1", "start": {"vacant_O_site_in_the_perfect_film": {"its_metals_(and_how_many_O_each_has)": "Ga at 1.89 Å (4 O), Zn at 1.98 Å (4 O), Zn at 2.03 Å (4 O), Ga at 2.13 Å (5 O)", "Bader_charge_e": -1.32, "electron's_potential_energy_over_the_mean_at_O_eV": -0.12}, "hydrogen_is": "H on metal", "hydrogen": [{"nearest_O_Å": 2.646, "its_metals": "Zn at 1.66 Å (3 O), Zn at 1.69 Å (3 O)", "Bader_charge_e": -0.42}]}, "search": "62 relaxations at neighbouring places, 38 NEBs and 43 saddles", "ionising": "It can give electrons to the conduction band, as it becomes a hydroxyl. In r²SCAN the lowest such way found has its top 1.80 eV over the start. That is only an upper bound, and has no rate, since the band lies well over its true edge at this k-point.", "hops": [{"hop": "the O about the H rearrange", "saddles_on_the_way": 3, "at_the_highest": "a rearrangement on the way", "H_moves_Å": [0.92], "film's_change": {"furthest_move": "O by 1.92 Å", "move_over_0.5_Å": "11 O, 6 Zn and 2 Ga", "bonds_broken": "2 In–O, 4 Ga–O and 3 Zn–O", "bonds_made": "1 In–O and 8 Zn–O"}, "saddle": {"its_unstable_mode_moves_most": "Ga", "hydrogen": [{"nearest_O_Å": 2.696, "its_metals": "Zn at 1.87 Å (3 O), Zn at 1.89 Å (3 O), Ga at 1.91 Å (3 O)", "Bader_charge_e": -0.5}], "moving_O's_metals": "Zn at 1.92 Å (4 O), Ga at 1.95 Å (5 O), In at 2.09 Å (5 O), Zn at 2.33 Å (5 O)", "atoms_within_3.5_Å_of_the_moving_O_xyz": "O 0.00 0.00 0.00; Zn -0.56 1.56 0.96; Ga -1.13 0.12 -1.59; In 1.49 -1.45 0.21; Zn 1.52 1.12 -1.35; O -0.37 1.93 -1.63; O -0.53 -1.57 -2.16; O 0.00 1.00 2.81; O 2.37 -0.91 -1.58; O 2.26 -0.46 1.94; O -2.89 0.12 -1.05; O 0.27 -3.07 0.52; O 2.35 2.19 -0.05; Zn -1.11 -2.89 -0.88; Zn -1.17 -2.27 2.08; O -2.40 -2.39 0.52", "imaginary_wavenumber_cm⁻¹": 78}, "end": {"hydrogen_is": "H on metal", "hydrogen": [{"nearest_O_Å": 2.396, "its_metals": "Ga at 1.61 Å (3 O), Zn at 2.03 Å (5 O), Zn at 2.05 Å (4 O)", "Bader_charge_e": -0.45}]}, "end_over_the_start_eV": {"r²SCAN": 0.2, "HSE06": 0.16, "DD-PBE0": 0.17, "HISS": 0.16, "HSE06, relaxed": 0.16}, "barrier_eV": {"r²SCAN": 0.48, "HSE06": 0.48, "DD-PBE0": 0.5, "HISS": 0.59, "HSE06, relaxed": 0.48}, "barrier's_range_across_methods": {"eV": 0.12, "percent_of_their_mean": 23}, "zero-point_change_eV": -0.05, "other_saddles_that_slow_it": [{"over_r²SCAN's_highest_eV": {"r²SCAN": -0.02, "HSE06": -0.04, "DD-PBE0": -0.05, "HISS": -0.14}, "imaginary_wavenumber_cm⁻¹": 96, "zero-point_change_eV": 0.0, "prefactor_THz": {"100 °C": 0.6, "250 °C": 0.58, "400 °C": 0.56}}], "rates": {"100 °C": {"prefactor_THz": 5.9, "log10_of_the_rate_per_second": {"r²SCAN": 5.6, "HSE06": 5.7, "DD-PBE0": 5.6, "HISS": 4.7, "HSE06, relaxed": 5.6}, "range_in_decades": 1.0, "H's_rate_over_D's": 1.1}, "250 °C": {"prefactor_THz": 4.2, "log10_of_the_rate_per_second": {"r²SCAN": 7.3, "HSE06": 7.4, "DD-PBE0": 7.3, "HISS": 6.8, "HSE06, relaxed": 7.3}, "range_in_decades": 0.6, "H's_rate_over_D's": 1.1}, "400 °C": {"prefactor_THz": 3.6, "log10_of_the_rate_per_second": {"r²SCAN": 8.3, "HSE06": 8.3, "DD-PBE0": 8.3, "HISS": 7.9, "HSE06, relaxed": 8.3}, "range_in_decades": 0.4, "H's_rate_over_D's": 1.0}}, "notes": ["Its rates, and H's over D's (in r²SCAN), count the other saddle given too, while the barrier and the prefactor beside them are those of r²SCAN's highest alone. A height over it is from single points at both saddles, as the search left them, with spin tested only at a narrow gap. Relaxed HSE06 takes HSE06's."]}, {"hop": "from H on metal to a hydroxyl", "saddles_on_the_way": 2, "H_moves_Å": [1.79], "film's_change": {"furthest_move": "Zn by 1.02 Å", "move_over_0.5_Å": "2 Zn and 6 O", "bonds_broken": "2 In–O, 1 Ga–O and 1 Zn–O", "bonds_made": "1 Ga–O and 3 Zn–O"}, "saddle": {"its_unstable_mode_moves_most": "H", "hydrogen": [{"nearest_O_Å": 1.33, "next_O_Å": 2.5, "between_those_O_Å": 2.57, "nearest_O's_metals": "Ga at 1.87 Å (4 O), Zn at 1.93 Å (4 O), Ga at 2.10 Å (5 O)", "its_metals": "Zn at 1.92 Å (3 O), Zn at 1.95 Å (3 O)", "Bader_charge_e": 0.07}], "atoms_within_3.5_Å_of_the_moving_H_xyz": "H 0.00 0.00 0.00; O -0.82 0.51 0.92; Zn 1.70 -0.07 -0.90; Zn -0.45 -1.08 -1.55; Ga -0.58 -0.95 2.06; O -2.20 -1.03 -0.60; Zn -0.29 2.24 1.58; Ga -2.71 0.69 0.02; O -1.89 1.77 -1.25; O 1.00 0.08 -2.78; O 2.52 1.64 -0.38; O 0.91 -0.70 3.10; O -0.72 -2.77 1.71", "imaginary_wavenumber_cm⁻¹": 1304}, "end": {"hydrogen_is": "a hydroxyl", "hydrogen": [{"nearest_O_Å": 0.985, "next_O_Å": 2.43, "between_those_O_Å": 2.55, "nearest_O's_metals": "Ga at 1.91 Å (4 O), Zn at 1.95 Å (4 O), Ga at 2.24 Å (5 O)", "Bader_charge_e": 0.54}], "trapped_electrons": {"of_the_highest_filled_level": "Zn with 3 O has 14% (and gains 0.42 e), Zn with 3 O has 14% (and gains 0.40 e)", "closest_of_those_metals": "Zn–Zn at 2.49 Å, against 2.76 in the perfect film"}}, "end_over_the_start_eV": {"r²SCAN": 0.91, "HSE06": 1.02, "DD-PBE0": 1.13, "HISS": 1.46, "HSE06, relaxed": 0.95}, "barrier_eV": {"r²SCAN": 1.3, "HSE06": 1.41, "DD-PBE0": 1.47, "HISS": 1.75, "HSE06, relaxed": 1.41}, "barrier's_range_across_methods": {"eV": 0.45, "percent_of_their_mean": 31}, "zero-point_change_eV": -0.11, "rates": {"100 °C": {"prefactor_THz": 260.0, "log10_of_the_rate_per_second": {"r²SCAN": -3.2, "HSE06": -4.6, "DD-PBE0": -5.5, "HISS": -9.2, "HSE06, relaxed": -4.6}, "range_in_decades": 6.1, "H's_rate_over_D's": 4.1}, "250 °C": {"prefactor_THz": 69.0, "log10_of_the_rate_per_second": {"r²SCAN": 1.3, "HSE06": 0.3, "DD-PBE0": -0.4, "HISS": -3.0, "HSE06, relaxed": 0.3}, "range_in_decades": 4.3, "H's_rate_over_D's": 2.3}, "400 °C": {"prefactor_THz": 41.0, "log10_of_the_rate_per_second": {"r²SCAN": 3.9, "HSE06": 3.1, "DD-PBE0": 2.6, "HISS": 0.5, "HSE06, relaxed": 3.1}, "range_in_decades": 3.4, "H's_rate_over_D's": 1.9}}, "notes": ["At the end, in r²SCAN, the highest filled level lies over the conduction edge or within 0.3 eV of it, so in a larger cell the band may take its electrons."]}, {"hop": "H moves among the metals", "saddles_on_the_way": 1, "H_moves_Å": [2.96], "film's_change": {"furthest_move": "O by 1.18 Å", "move_over_0.5_Å": "3 O, 2 Zn, 1 Ga and 1 In", "bonds_broken": "2 In–O, 1 Ga–O and 1 Zn–O", "bonds_made": "1 Ga–O and 1 Zn–O"}, "saddle": {"its_unstable_mode_moves_most": "H", "hydrogen": [{"nearest_O_Å": 2.427, "its_metals": "Zn at 1.55 Å (3 O)", "Bader_charge_e": -0.36}], "atoms_within_3.5_Å_of_the_moving_H_xyz": "H 0.00 0.00 0.00; Zn 0.08 -1.51 -0.35; O -1.76 1.64 0.32; O 1.80 -0.59 -1.84; Zn 2.72 -0.52 -0.26; O -0.37 -2.44 1.40; In -2.14 1.08 -1.62; Ga 1.31 1.14 -2.32; O -1.09 0.02 2.74; O 1.24 2.49 -1.08; Ga -2.44 0.59 1.63; Zn -0.40 3.04 -0.13; O -0.22 -2.65 -1.84; Zn 0.08 1.61 2.83; O -0.50 1.22 -2.98; O 3.14 1.01 0.76; O -2.70 -0.95 -1.93; O 0.68 2.99 1.61", "imaginary_wavenumber_cm⁻¹": 196}, "end": {"hydrogen_is": "H on metal", "hydrogen": [{"nearest_O_Å": 2.531, "its_metals": "Zn at 1.67 Å (3 O), In at 1.91 Å (4 O)", "Bader_charge_e": -0.45}]}, "end_over_the_start_eV": {"r²SCAN": 1.16, "HSE06": 1.26, "DD-PBE0": 1.31, "HISS": 1.56, "HSE06, relaxed": 1.27}, "barrier_eV": {"r²SCAN": 1.49, "HSE06": 1.63, "DD-PBE0": 1.67, "HISS": 1.85, "HSE06, relaxed": 1.64}, "barrier's_range_across_methods": {"eV": 0.36, "percent_of_their_mean": 22}, "zero-point_change_eV": -0.08, "rates": {"100 °C": {"prefactor_THz": 29.0, "log10_of_the_rate_per_second": {"r²SCAN": -6.7, "HSE06": -8.6, "DD-PBE0": -9.1, "HISS": -11.6, "HSE06, relaxed": -8.7}, "range_in_decades": 4.9, "H's_rate_over_D's": 1.3}, "250 °C": {"prefactor_THz": 21.0, "log10_of_the_rate_per_second": {"r²SCAN": -1.1, "HSE06": -2.4, "DD-PBE0": -2.7, "HISS": -4.5, "HSE06, relaxed": -2.5}, "range_in_decades": 3.5, "H's_rate_over_D's": 1.2}, "400 °C": {"prefactor_THz": 18.0, "log10_of_the_rate_per_second": {"r²SCAN": 2.1, "HSE06": 1.0, "DD-PBE0": 0.8, "HISS": -0.6, "HSE06, relaxed": 1.0}, "range_in_decades": 2.7, "H's_rate_over_D's": 1.2}}}]}], "note_on_the_runs": "A run of rough relaxations has up to four, with the time of all and the steps of the longest.", "run_times": ["rough r²SCAN relaxations of a search, in our DFT code, 26 runs (168 atoms): 336 to 602 s each on 8 vCPUs (AMD EPYC).", "rough r²SCAN bands, with their saddles and descents, in our DFT code, 38 runs (168 atoms): 109 to 1,780 s each on 8 vCPUs (AMD EPYC).", "r²SCAN saddle search and single point, in our DFT code, 4 runs (168 atoms): 291 to 365 s each on 8 vCPUs (AMD EPYC).", "single points in HSE06, DD-PBE0, HISS, with the search for lower states, in our DFT code, 6 runs (168 atoms): 40 to 106 s each on one H200.", "HSE06 saddle search and single point, in our DFT code, 3 runs (168 atoms): 25 to 40 s each on one H200.", "r²SCAN relaxation and single point, in our DFT code, 3 runs (168 atoms): 231 to 428 s each on 8 vCPUs (AMD EPYC).", "HSE06 relaxation and single point, in our DFT code, 3 runs (168 atoms): 20 to 26 s each on one H200.", "the whole cell's rough r²SCAN force constants, by finite differences, in our DFT code, 4 runs (168 atoms): 182 to 206 s each on one H200.", "the whole cell's rough r²SCAN force constants, by finite differences, in our DFT code (168 atoms): 209 s on one H100.", "single points in r²SCAN, HSE06, DD-PBE0, HISS, with the search for lower states, in our DFT code, 2 runs (168 atoms): 43 s each on one H100."]}